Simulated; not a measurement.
{"property": "segregation of a dopant, solute or vacancy to a planar fault", "host": "W", "host_structure": "bcc", "fault": "top of the slip by 1/2[1 -1 1] on (1 1 0)", "guest": "Te on a site of W", "series": ["Guests on sites of W at the top of the slip by 1/2[1 -1 1] on (1 1 0) in bcc W"], "definition": "A segregation energy is that of the cell with the guest at a site, less that with it at the reference, 10.2 Å from the fault's middle. A negative one means that the fault binds the guest. The crystal has slipped by 0.50 of the vector, where its energy is highest, so a negative one lowers the barrier to slip.", "method": "r²SCAN, with plane waves and PAW, in a fixed periodic cell of 120 sites, in which the faults lie 23 Å apart and the guest 9.0 Å from its images. The learned potential PET-MAD, which knows no charge, relaxed 15 starts, with the guest or its neighbours pushed off each site. r²SCAN relaxed every atom, from each ideal site, keeping each start's symmetry, with each atomic plane's centre held sideways. The plane waves faded out smoothly about a cutoff of 330 eV, with Gaussian smearing of 0.2 eV, and energies are taken to zero width. It was relaxed on 4×3×1 k-points, and its energy is on 7×6×2 (generalised). The DFT code's search for lower electronic states ran on each final structure, on the coarser mesh, and included magnetic ones. PBEsol and RPBE repeated the main sites as single points on r²SCAN's structures, at 330 and 330 eV. The structures were scaled by 0.995 for PBEsol and 1.009 for RPBE, which brings the pure host to that functional's own volume. There is no spin–orbit coupling, and no vibration or temperature. Neighbours are listed out to 3.35 Å, or to 1.22 times the nearest one's distance if that is more.", "known_errors": "These segregation energies haven't been checked against measurements. Wider or longer cells, or denser k-meshes, moved the energies of ten substitutional solutes in nonmagnetic elemental metals by 0.005 eV (5%) on average, and at most by 0.02. Larger cells weren't tried in compounds. A search with three times the starts and no symmetry changed one of 13 cases drawn at random, none of them an interstitial, by over 0.01 eV. That was Ni in TiN, by 0.06, which can leave its site in several directions. A metal's expansion is an estimate, corrected by the finer mesh's stress and a guessed stiffness, and can differ by 0.05 Å from its relaxed structure's.", "segregation_energy_on_the_site_nearest_the_fault's_middle_eV": {"r2SCAN": -1.386, "PBEsol": -1.285, "RPBE": -1.274}, "agreement": "The methods agree on the sign. They span 0.112, or 9% of their mean size.", "sites": [{"height_ang": -1.22, "segregation_energy_eV": {"r2SCAN": -1.386, "PBEsol": -1.285, "RPBE": -1.274}, "r2SCAN": {"without_the_guest": {"neighbours_ang": "6 W at 2.744, 2 W at 2.796, 4 W at 3.169", "bader_charge_e": 0.0}, "neighbours_ang": "4 W at 2.789, 2 W at 2.793, 1 W at 2.856, 1 W at 2.861, 2 W at 3.208, 1 W at 3.215, 1 W at 3.222", "move_off_the_site_ang": 0.03, "bader_charge_e": -0.57, "segregation_on_the_coarser_mesh_eV": -1.432}}, {"height_ang": -3.46, "segregation_energy_eV": {"r2SCAN": -0.03, "PBEsol": -0.031, "RPBE": -0.033}, "r2SCAN": {"without_the_guest": {"neighbours_ang": "2 W at 2.738, 6 W at 2.744, 2 W at 3.164, 4 W at 3.169", "bader_charge_e": 0.0}, "neighbours_ang": "5 W at 2.791, 1 W at 2.794, 2 W at 2.817, 1 W at 3.181, 1 W at 3.187, 1 W at 3.195, 3 W at 3.202", "move_off_the_site_ang": 0.03, "bader_charge_e": -0.57, "segregation_on_the_coarser_mesh_eV": -0.053}}, {"height_ang": -5.69, "segregation_energy_eV": {"r2SCAN": -0.005}, "r2SCAN": {"without_the_guest": {"neighbours_ang": "2 W at 2.738, 6 W at 2.744, 4 W at 3.166, 2 W at 3.169", "bader_charge_e": 0.0}, "neighbours_ang": "6 W at 2.792, 2 W at 2.801, 2 W at 3.183, 3 W at 3.193, 1 W at 3.198", "move_off_the_site_ang": 0.0, "bader_charge_e": -0.56, "segregation_on_the_coarser_mesh_eV": -0.015}}, {"height_ang": -7.93, "segregation_energy_eV": {"r2SCAN": -0.007}, "r2SCAN": {"without_the_guest": {"neighbours_ang": "8 W at 2.745, 6 W at 3.169", "bader_charge_e": 0.0}, "neighbours_ang": "6 W at 2.793, 2 W at 2.803, 2 W at 3.189, 3 W at 3.195, 1 W at 3.200", "move_off_the_site_ang": 0.01, "bader_charge_e": -0.57, "segregation_on_the_coarser_mesh_eV": -0.029}}, {"height_ang": -10.18, "role": "the reference", "stands_at_eV": 0.0, "r2SCAN": {"without_the_guest": {"neighbours_ang": "8 W at 2.744, 6 W at 3.169", "bader_charge_e": 0.0}, "neighbours_ang": "5 W at 2.794, 2 W at 2.798, 1 W at 2.802, 2 W at 3.189, 3 W at 3.195, 1 W at 3.200", "move_off_the_site_ang": 0.0, "bader_charge_e": -0.57}}], "change_in_the_fault's_energy_for_each_percent_of_those_sites_mJ_per_m2": {"about": "It's an estimate for dilute guests spread at random, with no segregation. One part sums the energies on the 6 atomic planes of W nearest the fault, and is uncertain by about 0.9, from the reference alone. The other is from the clean fault's energies in the DFT code under biaxial strains of ±2%, as each per cent changes the lattice by +0.07%, taken as alike along all axes.", "r2SCAN": -62.8, "its_parts": {"from_the_sites": -64.1, "from_the_lattice": 1.3}}, "relaxation_volume_at_the_reference_from_the_cell's_pressure_r2SCAN_ang3": 3.4, "clean_fault_r2SCAN": {"energy_mJ_per_m2": 1942, "expansion_along_the_normal_ang": 0.18, "volume_for_each_site_ang3": 16.04}, "perfect_crystal_r2SCAN": {"space_group": "Im-3m (229)", "unstrained_cell_to_which_the_indices_refer": {"a_ang": 3.169, "b_ang": 3.169, "c_ang": 3.169, "alpha": 90.0, "beta": 90.0, "gamma": 90.0}, "bulk_modulus_at_fixed_shape_and_sites_GPa": 319}, "structures_r2SCAN": {"about": "The atoms are those nearest the guest, in Å from it, with z along the fault's normal.", "cell_ang": [[7.318, -5.175, 0.0], [1.83, 10.35, 0.0], [0.457, -1.294, 22.59]], "at_a_height_of_-1.22_ang": ["Te 0.000 0.000 0.000", "W 2.788 -0.005 -0.013", "W 0.910 1.311 -2.286", "W 1.374 -0.041 2.428", "W -2.790 -0.006 -0.015", "W -0.915 -1.318 -2.286", "W -1.381 0.033 2.427", "W -0.939 2.697 -0.044", "W 0.933 -2.705 -0.042", "W 1.841 -1.306 -2.280", "W -1.846 1.299 -2.281", "W 1.840 2.636 -0.036", "W -1.847 -2.640 -0.036", "W 0.474 2.619 2.430", "W -0.477 -2.629 2.432", "W -2.286 2.586 2.399", "W 2.282 -2.591 2.399", "W -3.661 2.584 -0.051", "W 3.656 1.291 -2.278", "W -3.660 -1.300 -2.279", "W -0.002 -0.003 -4.508", "W -0.008 3.887 -2.286", "W 0.005 -3.893 -2.285", "W 3.204 2.587 2.405", "W 4.116 0.007 2.414", "W -3.206 -2.594 2.406", "W -0.461 1.291 4.653", "W 0.456 -1.299 4.654"], "at_the_reference": ["Te 0.000 0.000 0.000", "W -0.934 2.631 0.003", "W 2.793 -0.006 0.001", "W 0.931 1.316 -2.282", "W -2.794 -0.002 0.001", "W 0.932 -2.636 0.002", "W -0.933 -1.324 -2.281", "W 0.932 1.315 2.288", "W -0.933 -1.322 2.288", "W -1.840 1.299 -2.256", "W 1.840 -1.305 -2.255", "W -1.841 1.298 2.265", "W 1.845 2.606 0.003", "W 1.840 -1.305 2.264", "W -1.846 -2.614 0.003", "W -3.659 2.584 0.002", "W -0.002 3.883 -2.241", "W 3.664 1.290 -2.241", "W -3.665 -1.296 -2.240", "W -0.003 3.883 2.250", "W 0.002 -3.889 -2.241", "W 3.665 1.290 2.249", "W -0.001 -0.003 -4.490", "W -3.665 -1.296 2.249", "W 0.002 -3.889 2.249", "W -0.001 -0.003 4.496"]}, "run_times": ["r²SCAN relaxation of the perfect crystal, in the DFT code (1 atoms): 11 s on 8 vCPUs (AMD EPYC).", "r²SCAN single points of the perfect crystal, in the DFT code (10 atoms): 65 s on 8 vCPUs (AMD EPYC).", "r²SCAN relaxations and single points along a slip, in the DFT code (10 atoms): 634 s on 16 vCPUs (AMD EPYC).", "a search of a guest's sites and forms on the learned potential PET-MAD (120 atoms): 42 s on 16 vCPUs (AMD EPYC).", "r²SCAN runs of the wide cell without a guest, in the DFT code, 2 runs (120 atoms): 488 to 864 s each on 16 vCPUs (AMD EPYC, AMD EPYC 9755).", "r²SCAN relaxation and single point of a guest at one site, in the DFT code, 5 runs (120 atoms): 1,705 to 3,206 s each on 16 vCPUs (AMD EPYC, AMD EPYC 9755, Intel Xeon, Intel Xeon 6975P-C).", "PBEsol search for the perfect crystal's volume, in the DFT code (1 atoms): 5 s on 8 vCPUs (AMD EPYC).", "PBEsol single points on r²SCAN's structures, in the DFT code, 3 runs (120 atoms): 869 to 1,214 s each on 16 vCPUs (AMD EPYC 9755, Intel Xeon 6975P-C).", "RPBE search for the perfect crystal's volume, in the DFT code (1 atoms): 5 s on 8 vCPUs (AMD EPYC).", "RPBE single points on r²SCAN's structures, in the DFT code, 3 runs (120 atoms): 839 to 1,127 s each on 16 vCPUs (AMD EPYC 9755, Intel Xeon 6975P-C)."]}